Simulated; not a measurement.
{"formula": "ZnAu2O4", "space_group": "I4_1/amd", "property": "phonon spectrum", "method": {"name": "harmonic phonons by finite displacements in r²SCAN", "program": "The DFT code for the forces and phonopy 4.13 for the interpolation, with our own scripts for the force constants and sums", "known_error": "In our tests of r²SCAN on insulators without moments, the highest optical frequency at Γ, without any longitudinal shift, was typically 1.3% from the measured one (91 crystals) and the entropy at 298 K 1.2% (62), with nine in ten within about 6 and 4%, but one soft polar mode was 30% too low."}, "notes": ["The force constants are from frozen waves at 4 distinct wavevectors, on a superlattice that is at least 11 Å across.", "The LO–TO splitting is from Born charges and ε∞ found by perturbation theory with r²SCAN.", "The sums over the modes are given whether or not the crystal survives to each temperature, and leave out anharmonicity and thermal expansion.", "An instability between the calculated wavevectors could be missed, as could a weak one to a uniform strain.", "The Debye temperature is that of a Debye spectrum with the same mean frequency, and can lie far from the usual one, which rests on the sound waves.", "A negative frequency is an imaginary one.", "Wavevectors q are in the reciprocal axes of the conventional cell.", "The values leave out spin–orbit coupling.", "The remaining notes are on the crystal's structure and ground state.", "The gap of an oxide of Zn, Cd, In or tetravalent Sn in r²SCAN is often half the real one."], "caution": "Some of these results are doubtful; see the notes after them.", "structure": {"origin_choice": 2, "cell": {"a": 5.85, "c": 11.588}, "sites": [["Zn", "4a", 0, 0.75, 0.125], ["Au", "8d", 0, 0, 0.5], ["O", "16h", 0, 0.0238, 0.221]], "relaxed_in": "r²SCAN", "starting_structure": "a guess, made by putting other elements into another crystal's structure, and relaxing or resizing it with learned potentials"}, "values": {"has_imaginary_modes": false, "highest_frequency_cm-1": 716, "optical_frequencies_at_gamma_cm-1": [55, 55, 95, 106, 106, 109, 109, 118, 151, 157, 157, 161, 188, 188, 196, 196, 238, 263, 272, 284, 298, 298, 301, 534, 535, 543, 556, 575, 575, 577, 577, 609, 609, 658, 659, 666, 666, 678, 709], "frequencies_at_zone_boundary_cm-1": {"q = (0, 0, 1)": [32, 32, 42, 42, 66, 66, 101, 101, 111, 111, 138, 138, 154, 154, 192, 192, 193, 193, 203, 203, 269, 269, 300, 300, 307, 307, 535, 535, 549, 549, 573, 573, 580, 580, 609, 609, 662, 662, 666, 666, 700, 700], "q = (1/2, 0, 1/2)": [36, 46, 49, 62, 75, 77, 104, 107, 115, 133, 143, 153, 164, 165, 170, 178, 193, 199, 224, 249, 253, 254, 257, 273, 293, 298, 538, 541, 550, 557, 574, 577, 602, 604, 627, 629, 631, 656, 661, 662, 676, 715], "q = (1/2, 1/2, 0)": [57, 57, 74, 74, 88, 88, 115, 115, 142, 142, 146, 146, 155, 155, 200, 200, 202, 202, 235, 235, 250, 250, 258, 258, 262, 262, 549, 549, 556, 556, 587, 587, 601, 601, 629, 629, 654, 654, 655, 655, 672, 672]}, "dispersion_cm-1": {"(ζ, 0, 0)": {"ζ = 0": [0, 0, 0, 55, 56, 95, 106, 107, 109, 109, 118, 151, 157, 157, 161, 188, 196, 196, 198, 238, 263, 272, 284, 298, 299, 301, 534, 535, 543, 556, 575, 577, 577, 609, 609, 627, 658, 659, 666, 678, 702, 709], "ζ = 1/2*": [35, 47, 49, 62, 75, 78, 103, 108, 115, 133, 144, 156, 160, 163, 173, 178, 192, 199, 224, 250, 252, 255, 256, 274, 293, 298, 538, 542, 550, 557, 574, 578, 599, 612, 622, 629, 631, 658, 660, 662, 676, 716], "ζ = 1": [32, 32, 42, 42, 66, 66, 101, 101, 111, 111, 138, 138, 154, 154, 192, 192, 193, 193, 203, 203, 269, 269, 300, 300, 307, 307, 535, 535, 549, 549, 573, 573, 580, 580, 609, 609, 662, 662, 666, 666, 700, 700]}, "(ζ, ζ, 0)": {"ζ = 0": [0, 0, 0, 55, 56, 95, 106, 107, 109, 109, 118, 151, 157, 157, 161, 188, 196, 196, 198, 238, 263, 272, 284, 298, 299, 301, 534, 535, 543, 556, 575, 577, 577, 609, 609, 627, 658, 659, 666, 678, 702, 709], "ζ = 1/4*": [35, 47, 57, 77, 77, 89, 92, 108, 116, 127, 131, 144, 160, 165, 169, 187, 205, 212, 218, 235, 247, 248, 278, 279, 287, 289, 540, 546, 549, 553, 574, 588, 591, 609, 616, 629, 651, 656, 661, 663, 684, 704], "ζ = 1/2": [57, 57, 74, 74, 88, 88, 115, 115, 142, 142, 146, 146, 155, 155, 200, 200, 202, 202, 235, 235, 250, 250, 258, 258, 262, 262, 549, 549, 556, 556, 587, 587, 601, 601, 629, 629, 654, 654, 655, 655, 672, 672]}, "(0, 0, ζ)": {"ζ = 0": [0, 0, 0, 55, 55, 95, 106, 106, 109, 109, 118, 151, 157, 161, 166, 188, 188, 196, 196, 238, 263, 273, 298, 298, 301, 309, 534, 535, 543, 556, 575, 575, 577, 577, 609, 609, 658, 666, 666, 678, 679, 709], "ζ = 1/2*": [-7, -7, 34, 54, 54, 87, 104, 104, 110, 110, 126, 150, 151, 157, 180, 190, 190, 195, 195, 228, 266, 271, 299, 299, 303, 309, 535, 535, 545, 554, 574, 574, 579, 579, 609, 609, 658, 666, 666, 670, 689, 707], "ζ = 1": [32, 32, 42, 42, 66, 66, 101, 101, 111, 111, 138, 138, 154, 154, 192, 192, 193, 193, 203, 203, 269, 269, 300, 300, 307, 307, 535, 535, 549, 549, 573, 573, 580, 580, 609, 609, 662, 662, 666, 666, 700, 700]}}, "density_of_states": {"bin_width_cm-1": 40, "percent_of_modes": [2, 10, 10, 9, 10, 8, 8, 6, 0, 0, 0, 0, 0, 10, 7, 7, 10, 4]}, "mean_frequency_cm-1": 335, "mean_frequency_by_element_cm-1": {"Zn": 183, "Au": 155, "O": 463}, "debye_temperature_of_the_mean_frequency_K": 643, "widest_gap_cm-1": 225, "branch_groups": [{"branches": 26, "range_cm-1": [0, 309], "kinetic_energy_percent": {"Au": 43, "O": 34, "Zn": 23}}, {"branches": 4, "range_cm-1": [534, 558], "kinetic_energy_percent": {"O": 95}}, {"branches": 12, "range_cm-1": [573, 716], "kinetic_energy_percent": {"O": 95}}], "zero_point_energy_meV_per_atom": 62.4, "vibrational_free_energy_meV_per_atom": {"50 K": 62, "100 K": 59, "200 K": 46, "298 K": 25, "600 K": -75, "1000 K": -264}, "vibrational_entropy_J_per_K_mol_atoms": {"50 K": 2.9, "100 K": 8.0, "200 K": 16.8, "298 K": 23.9, "600 K": 38.9, "1000 K": 51.1}, "isochoric_heat_capacity_J_per_K_mol_atoms": {"50 K": 4.9, "100 K": 10.0, "200 K": 15.8, "298 K": 19.3, "600 K": 23.2, "1000 K": 24.3}, "isochoric_specific_heat_at_298_K_J_per_g_K": 0.258, "mean_on_site_force_constant_N_per_m": {"Zn": 159, "Au": 485, "O": 242}, "rms_displacement_along_one_axis_at_298_K_Å": null, "rms_displacement_along_one_axis_at_0_K_Å": null, "rms_displacement_by_axis_at_298_K_Å": null}, "ground_state": {"method": "r²SCAN", "program": "dft", "energy_above_hull_meV_per_atom": 91, "magnetic_order": "none"}, "notes_on_the_results": {"notes": ["No mode is imaginary at the wavevectors that were calculated. Between them the interpolation dips to 9i cm⁻¹ in a few modes, which is probably its own error. Calculated directly at q = (0, 0, 2/5), where it gave 9i, the lowest mode is 15 cm⁻¹.", "The optical frequencies at Γ are without the shift of the longitudinal modes, which takes none above the highest.", "The zone's boundary is listed only where a wave doubles the cell. The softest mode there has 81% of its kinetic energy on Au and 17% on O, and moves the atoms mostly perpendicular to c. O moves furthest.", "The displacements are unsettled and may be far off, and the sums at 50 to 200 K are less sure than the rest, since they rest on the longest waves, which the interpolation makes too soft.", "The dispersion's lines are in the reciprocal axes of the conventional cell, and run from Γ up to the wave that doubles the primitive cell. A point with * is interpolated, which is least sure for the lowest branches, and can make a real mode imaginary. At ζ = 0 the longitudinal modes have their shift for that direction. Here the interpolation may well make the lowest modes too soft.", "The remaining notes are on the crystal's structure and ground state.", "The crystal lies 91 meV per atom above another structure of this formula, one from our own calculations in space group C2/m."]}, "run_times": {"this_property": ["r²SCAN single point, 2 runs (14 atoms): 13 s (128 k-points) and 19 s (245 k-points) on 4 vCPUs (Intel Xeon).", "r²SCAN single point, 38 runs: from 12 s (14 atoms, 128 k-points) to 3.1 min (70 atoms, 49 k-points) on 16 vCPUs, summing to 28 min.", "r²SCAN DFPT permittivity and Born charges with their ground state (14 atoms, 75 k-points, further k-points of its own for the field's response): 13 s on 16 vCPUs (Intel Xeon).", "phonopy, phonon spectrum and thermal properties from given force constants (14 atoms): 4 s on 4 vCPUs (AMD EPYC).", "phonopy, phonon density of states from given force constants (14 atoms): 3 s on 4 vCPUs (AMD EPYC).", "phonopy, phonon dispersion from given force constants (14 atoms): 2 s on 4 vCPUs (AMD EPYC).", "Together these used 7.6 vCPU-hours."]}}